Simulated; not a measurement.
{"material": "P2₁/m HfTe₃(001) on Fddd SrN₆(011)", "family": "metals on semiconductors and insulators", "design": {"substrate": "SrN6", "film": "HfTe3", "fit": 1}, "method": "One abrupt interface between two stoichiometric slabs in vacuum, at 0 K, with the film strained to the substrate. Indices are on the axes of each space group's standard setting. Each crystal was relaxed beforehand in r²SCAN+rVV10 in VASP. The learned potential PET-MAD ranked its faces and endings, and with D3 chose the arrangement, and but for magnetic metals and some other magnets set the film's thinning and inner displacements and each slab's far face, which DFT holds as they are. r²SCAN+rVV10 in our DFT code (PAW, 480 eV, dipole correction) relaxed up to 6 Å on each side of the interface, and the same atoms of each slab alone, for up to three pairs of endings. The values are those of the pair with the highest work of separation less the cost of its two cuts, which is the potential's less what the bare slabs gain in DFT. Band edges are those of the unstrained bulk crystals in HSE06, plus any spin–orbit shift from r²SCAN in VASP, lined up by the atoms' potentials in each slab's middle, and followed to the interface along any field there.", "check_against_measurements": {"summary": "The barriers were compared with published measurements on 249 pairs, whatever face was measured and with a pair's two barriers related by its measured gap, and were 0.45 eV off for electrons and 0.53 for holes (root mean square), with the largest misses on wide gaps. Their differences between two substrates under one metal beat predicting none, though for electrons only narrowly without the gaps of over 5 eV, but those between two metals on one substrate didn't: they were 0.44 eV off against 0.38, though 70% of those measured at 0.2 eV or more had the right sign. The works were compared with those of 62 pairs, mostly from liquid drops on ceramics or glass and then raised by 28% (the median by which the solid metals' calculated surface energies exceed their liquids' measured surface tensions), and were 0.76 J/m² too high on average, most of all on nitrides, SiC and diamond, and their differences were worse than predicting none (1.04 against 0.54 J/m²). The dipole is unchecked. Where two metals' barriers were calculated to differ by 0.65 eV or more, the measured difference was typically a third of that, so a ranking of metals is the calculation's, and may not hold in real contacts. The 25 electron barriers that were calculated at 0.6 eV or less, with 1.5 eV or more for holes, were 0.5 eV too low on average. About a fifth of the library was added after this comparison: most of its magnets, ordered alloys and semimetals, every crystal of over 24 atoms, and those with Pr, Nd or a noble gas. Eleven electron barriers with those metals, seven of them Cr's, were then 0.77 eV off, or 0.43 without Cr on BN, which was 2.2 eV too low. Three more were stopped unfinished.", "properties": {"electron barrier": {"bar": "missed, with an error in a change of substrate of 0.63 eV, against a bar of 0.40 and 1.31 for predicting no change", "least_change_taken_as_resolved": "0.65 eV"}, "hole barrier": {"bar": "missed, with an error in a change of substrate of 0.80 eV, against a bar of 0.40 and 1.71 for predicting no change", "least_change_taken_as_resolved": "0.8 eV"}}, "failed": {"a barrier's change between two metals on one substrate": "an error of 0.44 eV, against a bar of 0.40 and 0.38 for predicting no change", "work of separation": "an error in a change of 1.04 J/m², against a bar of 0.45 and 0.54 for predicting no change"}}, "known_limit": "Against measurements of liquid metals on crystals with a gap, this method's works of separation did worse than predicting no change. They are those of ideal, clean faces, and can be many times the measured ones, above all on diamond, SiC and nitrides. Our DFT code often warns that a k-mesh, which is shifted off Γ, lacks the crystal's symmetry. For 107 bulk crystals with that warning, the HSE06 gaps were within 0.1 eV of VASP's. Its effect on the slabs is untested.", "warnings": ["Nothing tests how far the two crystals would react in time, or whether this interface could be grown. Other faces, endings or oxygen contents can give very different values."], "substrate": {"formula": "SrN6", "space_group": "Fddd", "lattice_lengths_A": [6.105, 11.567, 11.611], "face": "(011)", "cells_in_the_ending": 1, "outer_planes_before_relaxing": "N₂, N₂ at 0.5 Å, N₂ at 1.1 Å, Sr₂ at 1.6 Å", "on_the_relaxed_bare_face": "each element's outermost atom lies at a depth of 0.0 Å for N and 1.5 Å for Sr", "hse06_gap_eV": 4.91, "r2scan_rvv10_gap_without_spin_orbit_coupling_eV": 4.04, "spin_orbit_coupling_included": true, "bare_ionisation_energy_eV": 7.14, "bare_electron_affinity_eV": 2.22}, "film": {"formula": "HfTe3", "space_group": "P2_1/m", "lattice_lengths_A": [5.902, 3.93, 10.174], "face": "(001)", "cells_in_the_ending": 1, "outer_planes_before_relaxing": "Te₂, Hf at 1.7 Å, Te at 2.8 Å", "on_the_relaxed_bare_face": "each element's outermost atom lies at a depth of 0.0 Å for Te and 1.7 Å for Hf", "note": "The lattice lengths are the unstrained crystal's, and the bare levels the strained film's.", "bare_work_function_eV": 4.87}, "fit": "2 cells of HfTe₃(001) on 1 of SrN₆(011), with [100] along [100], in 50.0 Å² and 102 atoms; the film is strained by +4.2% and +3.4% in the plane and −1.9% along its normal", "values": {"electron_barrier_eV": 2.81, "hole_barrier_eV": 2.1, "work_of_separation_J_per_m2": 0.26, "shortest_distance_across_A": 3.36, "interface_dipole_eV": -0.17}, "standard_errors": {}, "definitions": {"electron_barrier_eV": "The substrate's conduction edge less the Fermi level.", "hole_barrier_eV": "The Fermi level less the substrate's valence edge.", "work_of_separation_J_per_m2": "The energy to part the interface into two relaxed slabs, with the film still strained.", "shortest_distance_across_A": "The shortest distance between an atom of the substrate and one of the film.", "interface_dipole_eV": "How far joining raises the film's levels against the substrate's, from where a common vacuum level puts them."}, "search": ["the learned potential PET-MAD, with D3's dispersion, relaxed 32 placings, and has a work of separation of 0.24 J/m² for this one", "SrN₆ ends, before relaxing and in one cell of its face, in N₂, N₂ at 0.5 Å, N₂ at 1.1 Å, Sr₂ at 1.6 Å", "HfTe₃ ends, before relaxing and in one cell of its face, in Te₂, Hf at 1.7 Å, Te at 2.8 Å"], "other_endings": [], "bonding": "shortest distance across 3.36 Å (Te–N, the film's atom first); contacts within 1.17 times their covalent radii and 0.7 Å of both atoms' shortest: none", "structure": {"cell_A": [[6.105, 0.0, 0.0], [0.0, 8.195, 0.0], [0.0, 0.0, 51.84]], "symbols": "N N N N N N Sr Sr N N N N N N N N N N N N Sr Sr N N N N N N N N N N N N Sr Sr N N N N N N N N N N N N Sr Sr N N N N N N N N N N N N Sr Sr N N N N N N Te Te Hf Te Te Hf Te Te Te Te Hf Te Te Hf Te Te Te Te Hf Te Te Hf Te Te Te Te Hf Te Te Hf Te Te", "substrate_atoms": 70, "positions_from_the_learned_potential_A": [[0.57, 3.42, 6.79], [0.95, 7.52, 6.8], [1.55, 2.92, 7.14], [6.08, 7.01, 7.15], [2.57, 2.42, 7.5], [5.06, 6.51, 7.51], [4.59, 3.97, 8.28], [3.03, 8.06, 8.27], [5.19, 1.39, 8.76], [2.43, 5.48, 8.76], [6.1, 0.88, 9.29], [1.53, 4.98, 9.29], [0.91, 0.36, 9.81], [0.62, 4.45, 9.81], [3.69, 7.64, 10.82], [3.94, 3.55, 10.82], [4.58, 7.1, 11.35], [3.05, 3.01, 11.35], [5.47, 6.59, 11.91], [2.16, 2.49, 11.91], [1.53, 8.15, 12.37], [6.1, 4.05, 12.37], [2.16, 5.61, 12.84], [5.47, 1.51, 12.84], [3.05, 5.08, 13.4], [4.58, 0.98, 13.4], [3.94, 4.52, 13.93], [3.69, 0.42, 13.93], [0.64, 3.6, 14.91], [0.89, 7.69, 14.91], [1.53, 3.04, 15.45], [6.1, 7.14, 15.45], [2.41, 2.51, 16.01], [5.22, 6.6, 16.01], [4.58, 4.07, 16.47], [3.05, 8.16, 16.47], [5.22, 1.53, 16.94], [2.41, 5.63, 16.94], [6.1, 1.0, 17.5], [1.53, 5.09, 17.5], [0.89, 0.44, 18.03], [0.64, 4.54, 18.03], [3.69, 7.71, 19.01], [3.94, 3.61, 19.01], [4.58, 7.15, 19.54], [3.05, 3.05, 19.54], [5.47, 6.62, 20.1], [2.16, 2.52, 20.1], [1.53, 8.18, 20.57], [6.1, 4.08, 20.57], [2.16, 5.63, 21.02], [5.47, 1.53, 21.04], [3.05, 5.11, 21.58], [4.58, 1.03, 21.59], [3.93, 4.56, 22.11], [3.68, 0.5, 22.12], [0.62, 3.69, 23.14], [0.92, 7.74, 23.13], [1.52, 3.15, 23.67], [6.1, 7.22, 23.63], [2.42, 2.64, 24.21], [5.17, 6.73, 24.14], [4.57, 4.16, 24.65], [3.05, 0.06, 24.66], [5.09, 1.62, 25.28], [2.55, 5.71, 25.4], [6.08, 1.13, 25.7], [1.52, 5.26, 25.77], [0.94, 0.63, 26.11], [0.52, 4.81, 26.14], [3.4, 1.04, 45.05], [0.05, 1.01, 45.01], [4.76, 3.07, 43.37], [1.74, 3.07, 42.3], [4.77, 1.02, 41.25], [1.75, 1.02, 40.17], [0.34, 3.11, 38.57], [3.09, 3.03, 38.47], [4.86, 1.09, 35.19], [1.52, 0.96, 35.1], [0.11, 3.07, 33.49], [3.24, 3.07, 32.42], [0.14, 1.03, 31.37], [3.27, 1.01, 30.3], [1.81, 3.01, 28.76], [4.56, 3.14, 28.51], [3.4, 5.14, 45.05], [0.05, 5.11, 45.01], [4.76, 7.17, 43.37], [1.74, 7.16, 42.3], [4.77, 5.12, 41.25], [1.75, 5.12, 40.17], [0.34, 7.21, 38.57], [3.09, 7.12, 38.47], [4.86, 5.18, 35.19], [1.52, 5.06, 35.1], [0.11, 7.16, 33.49], [3.25, 7.17, 32.42], [0.14, 5.13, 31.36], [3.28, 5.1, 30.3], [1.77, 7.09, 28.85], [4.47, 7.26, 28.4]], "relaxed_positions_A": [[0.57, 3.42, 6.79], [0.95, 7.52, 6.8], [1.55, 2.92, 7.14], [6.08, 7.01, 7.15], [2.57, 2.42, 7.5], [5.06, 6.51, 7.51], [4.59, 3.97, 8.28], [3.03, 8.06, 8.27], [5.19, 1.39, 8.76], [2.43, 5.48, 8.76], [6.1, 0.88, 9.29], [1.53, 4.98, 9.29], [0.91, 0.36, 9.81], [0.62, 4.45, 9.81], [3.69, 7.64, 10.82], [3.94, 3.55, 10.82], [4.58, 7.1, 11.35], [3.05, 3.01, 11.35], [5.47, 6.59, 11.91], [2.16, 2.49, 11.91], [1.53, 8.15, 12.37], [6.1, 4.05, 12.37], [2.16, 5.61, 12.84], [5.47, 1.51, 12.84], [3.05, 5.08, 13.4], [4.58, 0.98, 13.4], [3.94, 4.52, 13.93], [3.69, 0.42, 13.93], [0.64, 3.6, 14.91], [0.89, 7.69, 14.91], [1.53, 3.04, 15.45], [6.1, 7.14, 15.45], [2.41, 2.51, 16.01], [5.22, 6.6, 16.01], [4.58, 4.07, 16.47], [3.05, 8.16, 16.47], [5.22, 1.53, 16.94], [2.41, 5.63, 16.94], [6.1, 1.0, 17.5], [1.53, 5.09, 17.5], [0.89, 0.44, 18.03], [0.64, 4.54, 18.03], [3.69, 7.71, 19.01], [3.94, 3.61, 19.01], [4.58, 7.15, 19.54], [3.05, 3.05, 19.54], [5.47, 6.62, 20.1], [2.16, 2.52, 20.1], [1.53, 8.18, 20.57], [6.1, 4.08, 20.57], [2.17, 5.64, 21.01], [5.46, 1.55, 21.03], [3.05, 5.11, 21.58], [4.57, 1.03, 21.59], [3.93, 4.56, 22.12], [3.67, 0.5, 22.12], [0.61, 3.68, 23.11], [0.9, 7.72, 23.1], [1.51, 3.14, 23.65], [6.08, 7.2, 23.6], [2.41, 2.62, 24.19], [5.16, 6.71, 24.12], [4.56, 4.15, 24.66], [3.02, 0.04, 24.65], [5.04, 1.61, 25.29], [2.56, 5.72, 25.39], [6.05, 1.12, 25.68], [1.52, 5.27, 25.74], [0.92, 0.62, 26.07], [0.52, 4.82, 26.1], [3.46, 1.01, 45.08], [0.11, 0.98, 45.03], [4.82, 3.04, 43.39], [1.8, 3.04, 42.32], [4.83, 1.0, 41.27], [1.81, 1.0, 40.2], [0.4, 3.09, 38.6], [3.15, 3.0, 38.49], [4.92, 1.06, 35.21], [1.58, 0.94, 35.13], [0.17, 3.04, 33.51], [3.25, 3.04, 32.43], [0.18, 1.0, 31.4], [3.28, 0.99, 30.31], [1.86, 2.99, 28.7], [4.62, 3.1, 28.59], [3.46, 5.11, 45.08], [0.11, 5.08, 45.03], [4.82, 7.14, 43.39], [1.8, 7.14, 42.32], [4.83, 5.1, 41.27], [1.81, 5.09, 40.2], [0.4, 7.19, 38.6], [3.15, 7.1, 38.49], [4.92, 5.16, 35.21], [1.58, 5.04, 35.13], [0.17, 7.14, 33.51], [3.27, 7.14, 32.43], [0.18, 5.09, 31.4], [3.28, 5.09, 30.32], [1.82, 7.09, 28.8], [4.57, 7.2, 28.49]], "largest_force_eV_per_A": 0.067}, "run_times": ["structure search with the learned potential PET-MAD and D3 (102 atoms): 270 s on 16 vCPUs (AMD EPYC).", "r²SCAN+rVV10 potentials and edges of a bulk crystal in our DFT code (14 atoms): 7 s on 16 vCPUs (AMD EPYC).", "HSE06 band edges of a bulk crystal in our DFT code (14 atoms): 13 s on 16 vCPUs (AMD EPYC).", "r²SCAN+rVV10 relaxation of a slab in our DFT code, 3 runs (32 to 102 atoms): 31 to 368 s each on 16 vCPUs (AMD EPYC, Intel Xeon).", "r²SCAN+rVV10 single point of a slab in our DFT code, 3 runs (32 to 102 atoms): 57 to 225 s each on 16 vCPUs (Intel Xeon)."]}